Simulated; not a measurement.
{"formula": "Sr8NiMn2N8", "space_group": "C2/m", "property": "plasma frequency and Fermi velocity", "method": {"name": "r²SCAN", "program": "The DFT code and BoltzTraP2 26.3.1", "known_error": "In our tests on 28 metals, its plasma frequencies missed the measured ones by 13% in the median and were mostly too high, most of all in the magnets Fe and FeSn, at 1.7 and 2.6 times the measured."}, "notes": ["BoltzTraP2 interpolated the bands from 432 irreducible k-points. The sums over the Fermi surface are at 300 K, without spin–orbit coupling. The plasma frequency is Drude's, unscreened. All electrons are taken to have one mean free path λ, which isn't calculated. Correlations that make electrons heavier are left out.", "These are the figures of the magnetic order that is given, and can change much with that order.", "The remaining notes are on the crystal's structure and ground state.", "r²SCAN can give a metal moments that are too large, or that the real one lacks, and can choose the wrong order."], "caution": "Some of these results are doubtful; see the notes after them.", "structure": {"cell": {"a": 18.569, "b": 5.319, "c": 7.49, "beta": 105.53}, "sites": [["Sr", "4i", 0.0988, 0, 0.4627], ["Sr", "4i", 0.1667, 0, 0.969], ["Sr", "4i", 0.2984, 0, 0.6932], ["Sr", "4i", 0.4731, 0, 0.2448], ["Ni", "2a", 0, 0, 0], ["Mn", "4i", 0.313, 0, 0.2939], ["N", "4i", 0.0229, 0, 0.7867], ["N", "4i", 0.2227, 0, 0.3267], ["N", "4i", 0.3245, 0, 0.0725], ["N", "4i", 0.3936, 0, 0.4885]], "relaxed_in": "r²SCAN", "starting_structure": "a guess, made by putting other elements into another crystal's structure, and relaxing or resizing it with learned potentials"}, "values": {"plasma_frequency_eV": 1.0, "rms_fermi_velocity_1e5_m_per_s": 1.73, "resistivity_times_mean_free_path_1e-16_ohm_m2": 90.0, "lowest_plasma_frequency_eV": 0.24, "highest_plasma_frequency_eV": 1.68, "resistivity_times_mean_free_path_along_best_axis_1e-16_ohm_m2": 32.6, "resistivity_times_mean_free_path_along_worst_axis_1e-16_ohm_m2": null, "spin_polarisation_of_current_percent": 100}, "ground_state": {"method": "r²SCAN", "program": "dft", "energy_above_hull_meV_per_atom": 0, "magnetic_order": "ferrimagnetic", "kind_of_order_is_decided_in_this_method": false}, "notes_on_the_results": {"notes": ["The plasma frequency is 1.68 eV along b, 0.33 at 19° from a and 0.24 at 19° from the normal to the ab plane, with a root mean square of 1.00.", "The resistivity times λ is 32.6 × 10⁻¹⁶ Ω m² along b, 535 at 9° from a and 1300 at 9° from the normal to the ab plane, with a harmonic mean of 90.0. A product of over 999 isn't given as a value, since it is only rough, and the k-mesh's noise can make it far too low.", "The mean plasma frequency is 1.00 eV for the majority spin and 0.00 eV for the minority spin, which add in squares. In these sums the two spins have 0.24 and 0.00 states per eV and atom. With one relaxation time, the current's spin polarisation is 100%, in favour of the majority spin.", "Its free electrons move almost only along one direction. Such a metal often opens a gap by a Peierls distortion, which needs a larger cell or less symmetry than the relaxation allows.", "The remaining notes are on the crystal's structure and ground state.", "The magnetic order is undecided, since the lowest states are too close to rank with confidence.", "Without a U, r²SCAN may turn an insulating nitride with moments into a metal: in our tests HSE06 opened a gap of over 0.3 eV in 12 of 40 such metals."]}, "run_times": {"this_property": ["r²SCAN single point with band energies, 5 runs (19 atoms, 288 k-points, spin-polarised): from 43 s (bands at 58 k-points) to 82 s (bands at 320 k-points) on 16 vCPUs (AMD EPYC), summing to 5.5 min.", "BoltzTraP2, band interpolation and Boltzmann transport, 3 runs (19 atoms, 9 bands): from 3 s (58 irreducible k-points) to 3 s (432 irreducible k-points) on 4 vCPUs (AMD EPYC), summing to 9 s.", "Together these used 89 vCPU-minutes."]}}